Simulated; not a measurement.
{"series": "Selective deposition: MoO₂Cl₂ [dichlorodioxomolybdenum] on a layer of pyridine on each surface", "what_changes": "the surface", "about": "These values are gathered from the members' own records, and the series may have further members that aren't given here. A pair of members is compared in the methods that have both. The methods disagree on it if two put it in opposite orders, each by more than any stated margin, and it's otherwise too close to tell if one is within that margin. Signs are counted likewise. A percentage is null where the mean size is within the margin. Agreement between methods doesn't show that they're right.", "quantities": [{"quantity": "the whole precursor's adsorption energy on the full layer, in eV", "methods_and_checks": ["Plane-wave PAW DFT on slabs in the DFT code. Learned potentials proposed the structures, r²SCAN+rVV10 converged them, and any other method is a single point on those. Energies have no zero-point terms. Each member has the fastest of its searched reactions, by transition-state theory at 250 °C and 10 Pa, so the sort can change along the series. A product can fall back until its by-product leaves, or until a further step uses it up, which is assumed to take a second. An H atom that splits off an arriving molecule on a metal is assumed not to return. The layer is one packing in a small periodic cell, on an ideal slab, and a missing molecule repeats in every cell. A real layer has a range of gaps, and boundaries and dirt, and can spread aside to make room. A co-reactant can also change it, as by hydrolysing a silane's remaining ligands. So these numbers don't say whether a real film grows. No barrier in a layer has been checked against a measurement. Forty cases on layers were searched again, from another seed and with twice the effort. In r²SCAN+rVV10, 76 bound states moved by 0.06 eV on average (5% of the binding), and three were lower by 0.2 to 0.9 eV. 126 reactions' tops moved by 0.15 eV (13% of their mean distance from the gas's level): 12 were lower by 0.2 to 1.3 eV, and 14 higher by 0.2 to 1.0. So the fastest rate at 250 °C moved over a hundredfold on 17 of 75 faces. Both searches share their potentials and their rules for sites, and can miss the same path. These are calculated steps on ideal slabs, and no forecast of whether or where a film grows, even where the methods agree. A rule that we built on such steps called 22 of 50 published cases of selective deposition rightly (44%), where always saying “no selectivity” gets 25."], "members": [{"member": "amorphous Al₂O₃ with 7.2 OH per nm²", "r²SCAN+rVV10": -1.77, "rev-vdW-DF2": -1.48, "optB88-vdW": -1.74, "HSE06-D3(BJ)": -1.91, "ωB97M-V": -1.83}, {"member": "amorphous MoO₃ with 4.1 OH per nm² (a model of molybdenum's native oxide)", "r²SCAN+rVV10": -1.73, "rev-vdW-DF2": -1.61, "optB88-vdW": -1.8, "HSE06-D3(BJ)": -1.5}, {"member": "amorphous SiO₂ with 4.1 OH per nm²", "r²SCAN+rVV10": -1.15, "rev-vdW-DF2": -0.97, "optB88-vdW": -1.17, "HSE06-D3(BJ)": -1.18, "ωB97M-V": -1.15}, {"member": "bare C54-TiSi₂(001)", "note": "It binds more strongly beyond a barrier to its entry. It's held by a transfer of charge, with no bond, and so this depends on its coverage.", "r²SCAN+rVV10": -1.35, "rev-vdW-DF2": -1.08, "optB88-vdW": -1.35}, {"member": "bare Cu(111)", "note": "It's held by a transfer of charge, with no bond, and so this depends on its coverage.", "r²SCAN+rVV10": -1.24, "rev-vdW-DF2": -1.04, "optB88-vdW": -1.23}, {"member": "bare Pt(111)", "note": "It's held by a transfer of charge, with no bond, and so this depends on its coverage.", "r²SCAN+rVV10": -0.97, "rev-vdW-DF2": -0.83, "optB88-vdW": -1.05}, {"member": "bare TiN(100)", "note": "It's held by a transfer of charge, with no bond, and so this depends on its coverage.", "r²SCAN+rVV10": -1.21, "rev-vdW-DF2": -0.92, "optB88-vdW": -1.15}, {"member": "bare cubic TaN(100), distorted", "note": "It's held by a transfer of charge, with no bond, and so this depends on its coverage. Our TaN(100) has only three planes, which may be too few. ", "r²SCAN+rVV10": -1.23, "rev-vdW-DF2": -1.03, "optB88-vdW": -1.21}]}, {"quantity": "the energy of the fastest reaction's top on the full layer, from the reactants, in eV", "methods_and_checks": ["Plane-wave PAW DFT on slabs in the DFT code. Learned potentials proposed the structures, r²SCAN+rVV10 converged them, and any other method is a single point on those. Energies have no zero-point terms. Each member has the fastest of its searched reactions, by transition-state theory at 250 °C and 10 Pa, so the sort can change along the series. A product can fall back until its by-product leaves, or until a further step uses it up, which is assumed to take a second. An H atom that splits off an arriving molecule on a metal is assumed not to return. The layer is one packing in a small periodic cell, on an ideal slab, and a missing molecule repeats in every cell. A real layer has a range of gaps, and boundaries and dirt, and can spread aside to make room. A co-reactant can also change it, as by hydrolysing a silane's remaining ligands. So these numbers don't say whether a real film grows. No barrier in a layer has been checked against a measurement. Forty cases on layers were searched again, from another seed and with twice the effort. In r²SCAN+rVV10, 76 bound states moved by 0.06 eV on average (5% of the binding), and three were lower by 0.2 to 0.9 eV. 126 reactions' tops moved by 0.15 eV (13% of their mean distance from the gas's level): 12 were lower by 0.2 to 1.3 eV, and 14 higher by 0.2 to 1.0. So the fastest rate at 250 °C moved over a hundredfold on 17 of 75 faces. Both searches share their potentials and their rules for sites, and can miss the same path. These are calculated steps on ideal slabs, and no forecast of whether or where a film grows, even where the methods agree. A rule that we built on such steps called 22 of 50 published cases of selective deposition rightly (44%), where always saying “no selectivity” gets 25."], "members": [{"member": "amorphous Al₂O₃ with 7.2 OH per nm²", "note": "O–H* + MoO₂Cl₂ → O–MoO₂Cl* + HCl. Somewhere on its path other bonds changed too, or an inhibitor was pushed up.", "r²SCAN+rVV10": -0.94, "rev-vdW-DF2": -0.75, "optB88-vdW": -0.94, "HSE06-D3(BJ)": -1.06, "ωB97M-V": -0.82}, {"member": "amorphous MoO₃ with 4.1 OH per nm² (a model of molybdenum's native oxide)", "note": "O–H* + MoO₂Cl₂ → O–MoO₂Cl* + HCl. Its top is a constrained structure, and no saddle.", "r²SCAN+rVV10": -0.79, "rev-vdW-DF2": -0.9, "optB88-vdW": -1.06, "HSE06-D3(BJ)": -0.8}, {"member": "amorphous SiO₂ with 4.1 OH per nm²", "note": "O–H* + MoO₂Cl₂ → O–MoO₂Cl* + HCl.", "r²SCAN+rVV10": -0.17, "rev-vdW-DF2": -0.07, "optB88-vdW": -0.24, "HSE06-D3(BJ)": -0.23, "ωB97M-V": -0.06}, {"member": "bare C54-TiSi₂(001)", "note": "MoO₂Cl₂ → MoO₂Cl₂*, between the inhibitors. Its top is a constrained structure, and no saddle.", "r²SCAN+rVV10": -1.14, "rev-vdW-DF2": -0.84, "optB88-vdW": -1.07}, {"member": "bare Cu(111)", "note": "MoO₂Cl₂ → MoO₂Cl* + Cl*. Somewhere on its path inhibitors have moved across the face, with no barrier calculated for that.", "r²SCAN+rVV10": 0.39, "rev-vdW-DF2": 0.77, "optB88-vdW": 0.63}, {"member": "bare Pt(111)", "note": "MoO₂Cl₂ → MoO₂Cl* + Cl*. Its top is a constrained structure, and no saddle. Somewhere on its path inhibitors have moved across the face, with no barrier calculated for that.", "r²SCAN+rVV10": -0.48, "rev-vdW-DF2": 0.11, "optB88-vdW": -0.09}, {"member": "bare TiN(100)", "note": "MoO₂Cl₂ → MoO₂Cl* + Cl*. Its top is a constrained structure, and no saddle.", "r²SCAN+rVV10": -0.69, "rev-vdW-DF2": -0.11, "optB88-vdW": -0.39}, {"member": "bare cubic TaN(100), distorted", "note": "MoO₂Cl₂ → MoOCl₂* + O*. Somewhere on its path other bonds changed too, or an inhibitor was pushed up. Our TaN(100) has only three planes, which may be too few. ", "r²SCAN+rVV10": 0.42, "rev-vdW-DF2": 0.87, "optB88-vdW": 0.56}]}, {"quantity": "the whole precursor's adsorption energy on the layer with one molecule missing, in eV", "methods_and_checks": ["Plane-wave PAW DFT on slabs in the DFT code. Learned potentials proposed the structures, r²SCAN+rVV10 converged them, and any other method is a single point on those. Energies have no zero-point terms. Each member has the fastest of its searched reactions, by transition-state theory at 250 °C and 10 Pa, so the sort can change along the series. A product can fall back until its by-product leaves, or until a further step uses it up, which is assumed to take a second. An H atom that splits off an arriving molecule on a metal is assumed not to return. The layer is one packing in a small periodic cell, on an ideal slab, and a missing molecule repeats in every cell. A real layer has a range of gaps, and boundaries and dirt, and can spread aside to make room. A co-reactant can also change it, as by hydrolysing a silane's remaining ligands. So these numbers don't say whether a real film grows. No barrier in a layer has been checked against a measurement. Forty cases on layers were searched again, from another seed and with twice the effort. In r²SCAN+rVV10, 76 bound states moved by 0.06 eV on average (5% of the binding), and three were lower by 0.2 to 0.9 eV. 126 reactions' tops moved by 0.15 eV (13% of their mean distance from the gas's level): 12 were lower by 0.2 to 1.3 eV, and 14 higher by 0.2 to 1.0. So the fastest rate at 250 °C moved over a hundredfold on 17 of 75 faces. Both searches share their potentials and their rules for sites, and can miss the same path. These are calculated steps on ideal slabs, and no forecast of whether or where a film grows, even where the methods agree. A rule that we built on such steps called 22 of 50 published cases of selective deposition rightly (44%), where always saying “no selectivity” gets 25."], "members": [{"member": "amorphous MoO₃ with 4.1 OH per nm² (a model of molybdenum's native oxide)", "note": "The full layer's own pose binds less well without the missing molecule.", "r²SCAN+rVV10": -1.18, "rev-vdW-DF2": -1.0, "optB88-vdW": -1.18, "HSE06-D3(BJ)": -1.13}, {"member": "amorphous SiO₂ with 4.1 OH per nm²", "r²SCAN+rVV10": -1.1, "rev-vdW-DF2": -0.97, "optB88-vdW": -1.21, "HSE06-D3(BJ)": -1.16, "ωB97M-V": -1.1}, {"member": "bare C54-TiSi₂(001)", "r²SCAN+rVV10": -1.79, "rev-vdW-DF2": -1.55, "optB88-vdW": -1.8}, {"member": "bare Cu(111)", "r²SCAN+rVV10": -1.65, "rev-vdW-DF2": -1.09, "optB88-vdW": -1.28}, {"member": "bare Pt(111)", "r²SCAN+rVV10": -1.69, "rev-vdW-DF2": -1.2, "optB88-vdW": -1.4}, {"member": "bare TiN(100)", "note": "It's held by a transfer of charge, with no bond, and so this depends on its coverage.", "r²SCAN+rVV10": -1.29, "rev-vdW-DF2": -1.0, "optB88-vdW": -1.24}, {"member": "bare cubic TaN(100), distorted", "note": "Our TaN(100) has only three planes, which may be too few. ", "r²SCAN+rVV10": -3.65, "rev-vdW-DF2": -3.04, "optB88-vdW": -3.31}]}, {"quantity": "the energy of the fastest reaction's top on the layer with one molecule missing, from the reactants, in eV", "methods_and_checks": ["Plane-wave PAW DFT on slabs in the DFT code. Learned potentials proposed the structures, r²SCAN+rVV10 converged them, and any other method is a single point on those. Energies have no zero-point terms. Each member has the fastest of its searched reactions, by transition-state theory at 250 °C and 10 Pa, so the sort can change along the series. A product can fall back until its by-product leaves, or until a further step uses it up, which is assumed to take a second. An H atom that splits off an arriving molecule on a metal is assumed not to return. The layer is one packing in a small periodic cell, on an ideal slab, and a missing molecule repeats in every cell. A real layer has a range of gaps, and boundaries and dirt, and can spread aside to make room. A co-reactant can also change it, as by hydrolysing a silane's remaining ligands. So these numbers don't say whether a real film grows. No barrier in a layer has been checked against a measurement. Forty cases on layers were searched again, from another seed and with twice the effort. In r²SCAN+rVV10, 76 bound states moved by 0.06 eV on average (5% of the binding), and three were lower by 0.2 to 0.9 eV. 126 reactions' tops moved by 0.15 eV (13% of their mean distance from the gas's level): 12 were lower by 0.2 to 1.3 eV, and 14 higher by 0.2 to 1.0. So the fastest rate at 250 °C moved over a hundredfold on 17 of 75 faces. Both searches share their potentials and their rules for sites, and can miss the same path. These are calculated steps on ideal slabs, and no forecast of whether or where a film grows, even where the methods agree. A rule that we built on such steps called 22 of 50 published cases of selective deposition rightly (44%), where always saying “no selectivity” gets 25."], "members": [{"member": "amorphous MoO₃ with 4.1 OH per nm² (a model of molybdenum's native oxide)", "note": "O–H* + MoO₂Cl₂ → O–MoO₂Cl* + HCl. Its top is a constrained structure, and no saddle. The full layer has an easier path, which does worse without the missing molecule.", "r²SCAN+rVV10": -0.05, "rev-vdW-DF2": 0.09, "optB88-vdW": -0.1, "HSE06-D3(BJ)": 0.26}, {"member": "amorphous SiO₂ with 4.1 OH per nm²", "note": "O–H* + MoO₂Cl₂ → O–MoO₂Cl* + HCl.", "r²SCAN+rVV10": -0.21, "rev-vdW-DF2": -0.05, "optB88-vdW": -0.25, "HSE06-D3(BJ)": -0.27, "ωB97M-V": -0.15}, {"member": "bare C54-TiSi₂(001)", "note": "MoO₂Cl₂ → MoO₂Cl* + Cl*. No top was located. Somewhere on its path other bonds changed too, or an inhibitor was pushed up."}, {"member": "bare Cu(111)", "note": "MoO₂Cl₂ → MoO₂Cl* + Cl*. Somewhere on its path inhibitors have moved across the face, with no barrier calculated for that.", "r²SCAN+rVV10": -1.36, "rev-vdW-DF2": -0.73, "optB88-vdW": -0.88}, {"member": "bare Pt(111)", "note": "MoO₂Cl₂ → MoO₂Cl* + Cl*.", "r²SCAN+rVV10": -1.64, "rev-vdW-DF2": -1.16, "optB88-vdW": -1.34}, {"member": "bare TiN(100)", "note": "MoO₂Cl₂ → MoO₂Cl* + Cl*. Its top is a constrained structure, and no saddle.", "r²SCAN+rVV10": -1.8, "rev-vdW-DF2": -1.18, "optB88-vdW": -1.5}, {"member": "bare cubic TaN(100), distorted", "note": "MoO₂Cl₂ → MoO₂Cl* + Cl*. Its top is a constrained structure, and no saddle. Somewhere on its path other bonds changed too, or an inhibitor was pushed up. Our TaN(100) has only three planes, which may be too few. ", "r²SCAN+rVV10": -1.12, "rev-vdW-DF2": -0.85, "optB88-vdW": -1.1}]}]}